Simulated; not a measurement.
{"film": "amorphous In–Ga–Zn oxide (In:Ga:Zn = 2:1:2)", "defect": "an oxygen vacancy", "series": "Oxygen vacancies in amorphous In–Ga–Zn oxide (In:Ga:Zn = 2:1:2), from site to site", "method": "Plane-wave PAW DFT in our DFT code, at the one k-point (¼, ¼, ¼) and at the film's own fixed lattice. r²SCAN found the structures, with the middle of a smooth cutoff at 330 eV in the searches and then at 540 eV. HSE06, DD-PBE0 and HISS are single points at those structures, at 510 eV. DD-PBE0 has 1/ε∞ = 0.265 of exact exchange, by the film's calculated ε∞, and HISS is a double range-separated hybrid. An even number of electrons was relaxed without spin, and then tested for a lower magnetic state in r²SCAN, but in the hybrids only at saddles with a narrow gap. \"HSE06, relaxed\" is no single point, but has each structure converged again in HSE06. At each charge DFT relaxed starting structures about the site, and for a full shell that stayed there a learned potential proposed more. The lowest form at the site was taken, which needn't be the lowest in the cell. Where hops were searched, it then settled, step by step, into any lower minimum that it reaches with its electrons kept, either over less than 0.2 eV or, if that minimum is no hop away, by a way no higher than its lowest hop. Values are for the settled form unless they say otherwise. A vacancy lies at that O site of the perfect film which is left over when all O are matched to those by the least movement, so it can move while trapped electrons stay on some of the same metals. An ionised one often settles at another site, and its main level then includes that move. Annealing, which wasn't done, would let an ionised one find lower sites and the glass close up further about it, and so raise its levels. A hop moves an O or H by over 1.5 Å to another site, or changes what an H is bonded to. It keeps any trapped electrons at every minimum and saddle on its way, and in r²SCAN has a barrier back of at least 0.15 eV. Its barrier is r²SCAN's highest saddle over the start, with no zero-point energy or correction for images. Where it has several, those within 0.1 eV of that one were tested too, and some lower ones, as where its prefactor is large. Its rate adds the waiting time over any of them that lengthens the wait by a quarter or more in some method. An untested one may still be the slowest. A rate is along that one way, and counts no time in any minimum but the start. A hop's end may fall further. A single hop may be undone, so these aren't the activation energies of diffusion. Climbing-image nudged elastic bands (NEBs) ran towards the likeliest neighbouring minima. A saddle was sought at each hump, and any that converged was relaxed down both sides, until saddles, or NEBs with no hump, joined the two ends, or a few rounds had run. The lowest hops found are given, with each sort of end in turn. Rates are from harmonic transition-state theory with quantum modes and no thermal expansion, times Skodje and Truhlar's tunnelling factor for a parabolic barrier. A prefactor is one saddle's rate divided by exp(−barrier/kT), so it includes the zero-point energy, which the barrier leaves out. Every method's rate has r²SCAN's prefactor, in which any other mode within 15 cm⁻¹ of zero counts as 15. The modes are the whole cell's, at the lower cutoff. Structures and charges are r²SCAN's. In, Ga and Zn count as bonded to O within 2.65, 2.35 and 2.5 Å, and to H within 2.45, 2.2 and 2.25. A bond to O is broken or made if it passes that by 0.15 Å on both sides. Coordinates are in Å from the O, the vacant site, the H or the middle of two H.", "film's_making": "The film is modelled by 7 cubic, periodic and stoichiometric cells of 161 atoms, with no surface and no hydrogen of their own. A learned potential cooled each from a melt, at 10 K/ps from 1,900 to 700 K, at no pressure. 1 more of this film's cells was dropped for beginning to crystallise. r²SCAN relaxed the cells to zero pressure, though a cube keeps a shear stress of about 1 GPa, and aged them: it put a vacancy (neutral, and +2) or a proton at each O, or a hydride beside each metal atom, relaxed, undid that and relaxed again, and kept any form that was over 0.04 eV lower with no O–O or metal–metal bond. A wider search can still find lower ones. A sputtered or ALD film isn't made so, and its structure may differ.", "known_errors": "At 34 sites r²SCAN's search was repeated with twice the effort and another seed. Of their 50 lowest barriers, 37 stayed within 0.05 eV. The rest moved by a median of 24%, and three several-fold, mostly as the defect began in another form. At the full cutoff and with opposite finite differences, 12 hops' r²SCAN prefactors moved by 0.08 of a decade (root mean square; 20%), but the harmonic approximation itself wasn't tested. Converged again in cells eight times as large, in r²SCAN at the lower cutoff, 61 barriers moved by 0.10 eV (root mean square; 12% of their mean), and most where the defect rearranges the film widely. Nine more had saddles whose filled level lay over r²SCAN's conduction edge or within 0.3 eV of it, and at least four of those ionised. Even with their electrons kept at the defect, the nine fell by 25% on average (17% in HSE06 at those structures), and two by over 75%. At the same structures, 31 r²SCAN barriers differed in VASP by 0.05 eV (root mean square; 6%). Against the RPA at the same structures, 36 barriers of defects with H were on average 12% lower in r²SCAN, and 7 to 8% in HSE06 and DD-PBE0, while HISS's scattered by 12%. For 24 of bare vacancies, the root mean square difference was 5% in HSE06 and DD-PBE0, 10% in r²SCAN and 14% in HISS. ", "lab_check": "We found no measured barrier or rate that is known to be this defect's, so these values are unchecked. Models of films' anneals and transistors' drift that were built on like calculations have missed their tests against measurements.", "cell": {"atoms": "In28 Ga14 Zn28 O91", "side_Å": 12.72, "film's_density_g/cm³": 6.03}, "site": "cell 4, site 117 (In2Zn2), an O that was chosen at random, apart from its cell's others", "charges": [{"charge": "+2", "start": {"vacant_O_site_in_the_perfect_film": {"its_metals_(and_how_many_O_each_has)": "Zn at 2.03 Å (4 O), Zn at 2.08 Å (4 O), In at 2.11 Å (5 O), In at 2.25 Å (6 O)", "Bader_charge_e": -1.28, "electron's_potential_energy_over_the_mean_at_O_eV": 0.07}}, "search": "12 relaxations at neighbouring places, 51 NEBs and 52 saddles", "hops": [{"hop": "the vacancy moves", "saddles_on_the_way": 1, "film's_change": {"furthest_move": "O by 2.56 Å", "move_over_0.5_Å": "3 O, 1 Zn and 1 In", "bonds_broken": "2 In–O and 1 Zn–O", "bonds_made": "3 Zn–O"}, "saddle": {"its_unstable_mode_moves_most": "O", "moving_O's_metals": "In at 1.97 Å (4 O), In at 1.98 Å (5 O)", "atoms_within_3.5_Å_of_the_moving_O_xyz": "O 0.00 0.00 0.00; In 0.14 1.84 -0.67; In 1.78 -0.81 0.32; O -2.71 0.25 -0.37; O 0.74 -2.77 0.19; O 0.38 1.67 -2.81; O 3.09 1.14 -0.05; Ga -0.06 -2.92 -1.53; Ga -2.75 -1.21 -1.43; Zn -1.23 -2.92 1.09; O -1.78 -2.72 -0.94; O 2.52 -0.40 2.22", "imaginary_wavenumber_cm⁻¹": 46}, "end": {"metals_about_the_emptied_site": "In3Ga"}, "end_over_the_start_eV": {"r²SCAN": 0.0, "HSE06": 0.0, "DD-PBE0": 0.03, "HISS": 0.25, "HSE06, relaxed": 0.0}, "barrier_eV": {"r²SCAN": 0.43, "HSE06": 0.32, "DD-PBE0": 0.32, "HISS": 0.39, "HSE06, relaxed": 0.31}, "barrier's_range_across_methods": {"eV": 0.11, "percent_of_their_mean": 32}, "zero-point_change_eV": 0.0, "rates": {"100 °C": {"prefactor_THz": 1.6, "log10_of_the_rate_per_second": {"r²SCAN": 6.5, "HSE06": 7.9, "DD-PBE0": 7.8, "HISS": 6.9, "HSE06, relaxed": 8.0}, "range_in_decades": 1.5}, "250 °C": {"prefactor_THz": 1.7, "log10_of_the_rate_per_second": {"r²SCAN": 8.1, "HSE06": 9.2, "DD-PBE0": 9.1, "HISS": 8.4, "HSE06, relaxed": 9.2}, "range_in_decades": 1.1}, "400 °C": {"prefactor_THz": 1.7, "log10_of_the_rate_per_second": {"r²SCAN": 9.0, "HSE06": 9.9, "DD-PBE0": 9.8, "HISS": 9.3, "HSE06, relaxed": 9.9}, "range_in_decades": 0.9}}}, {"hop": "the vacancy moves", "saddles_on_the_way": 5, "film's_change": {"furthest_move": "O by 3.04 Å", "move_over_0.5_Å": "11 O, 4 In and 4 Zn", "bonds_broken": "5 In–O, 1 Ga–O and 5 Zn–O", "bonds_made": "6 In–O, 1 Ga–O and 7 Zn–O"}, "saddle": {"its_unstable_mode_moves_most": "O", "moving_O's_metals": "In at 2.14 Å (5 O), In at 2.16 Å (5 O), In at 2.26 Å (6 O)", "atoms_within_3.5_Å_of_the_moving_O_xyz": "O 0.00 0.00 0.00; In -0.17 -2.08 -0.45; In -1.19 0.56 -1.72; In 2.06 -0.07 0.93; O 0.84 -1.87 1.42; Zn -0.33 -0.59 2.49; O 0.21 1.98 -2.02; O -1.30 -1.48 -2.18; O 1.04 0.68 2.85; O 1.36 -2.69 -1.71", "imaginary_wavenumber_cm⁻¹": 74}, "end": {"metals_about_the_emptied_site": "In3Zn"}, "end_over_the_start_eV": {"r²SCAN": -0.05, "HSE06": -0.04, "DD-PBE0": -0.02, "HISS": 0.12, "HSE06, relaxed": -0.03}, "barrier_eV": {"r²SCAN": 0.49, "HSE06": 0.51, "DD-PBE0": 0.54, "HISS": 0.73, "HSE06, relaxed": 0.52}, "barrier's_range_across_methods": {"eV": 0.24, "percent_of_their_mean": 43}, "zero-point_change_eV": -0.07, "rates": {"100 °C": {"prefactor_THz": 11.0, "log10_of_the_rate_per_second": {"r²SCAN": 6.4, "HSE06": 6.1, "DD-PBE0": 5.8, "HISS": 3.1, "HSE06, relaxed": 6.0}, "range_in_decades": 3.3}, "250 °C": {"prefactor_THz": 7.9, "log10_of_the_rate_per_second": {"r²SCAN": 8.2, "HSE06": 8.0, "DD-PBE0": 7.7, "HISS": 5.8, "HSE06, relaxed": 7.9}, "range_in_decades": 2.3}, "400 °C": {"prefactor_THz": 6.9, "log10_of_the_rate_per_second": {"r²SCAN": 9.2, "HSE06": 9.0, "DD-PBE0": 8.8, "HISS": 7.4, "HSE06, relaxed": 8.9}, "range_in_decades": 1.8}}}, {"hop": "the vacancy moves", "saddles_on_the_way": 9, "at_the_highest": "a rearrangement on the way", "film's_change": {"furthest_move": "O by 3.80 Å", "move_over_0.5_Å": "12 O, 8 Zn and 3 In", "bonds_broken": "3 In–O, 1 Ga–O and 7 Zn–O", "bonds_made": "8 In–O, 1 Ga–O and 7 Zn–O"}, "saddle": {"its_unstable_mode_moves_most": "O", "moving_O's_metals": "Zn at 1.80 Å (3 O), In at 2.00 Å (5 O)", "atoms_within_3.5_Å_of_the_moving_O_xyz": "O 0.00 0.00 0.00; Zn 0.25 -1.18 1.34; In -0.04 0.08 -2.00; O 1.90 -2.22 0.54; O -1.10 2.79 0.00; O 2.33 -0.68 -1.79; In 1.17 -2.58 -1.43; In 0.92 3.24 0.18; O -0.10 -1.82 -2.94; O -1.87 0.97 -2.76; O -0.59 -1.95 2.82", "imaginary_wavenumber_cm⁻¹": 66}, "end": {"metals_about_the_emptied_site": "InZn3"}, "end_over_the_start_eV": {"r²SCAN": 0.62, "HSE06": 0.7, "DD-PBE0": 0.71, "HISS": 0.8, "HSE06, relaxed": 0.72}, "barrier_eV": {"r²SCAN": 1.32, "HSE06": 1.34, "DD-PBE0": 1.36, "HISS": 1.46, "HSE06, relaxed": 1.36}, "barrier's_range_across_methods": {"eV": 0.14, "percent_of_their_mean": 10}, "zero-point_change_eV": -0.04, "other_saddles_that_slow_it": [{"over_r²SCAN's_highest_eV": {"r²SCAN": -0.02, "HSE06": 0.05, "DD-PBE0": 0.06, "HISS": 0.14}, "imaginary_wavenumber_cm⁻¹": 44, "zero-point_change_eV": -0.07, "prefactor_THz": {"100 °C": 160.0, "250 °C": 130.0, "400 °C": 120.0}}], "rates": {"100 °C": {"prefactor_THz": 22.0, "log10_of_the_rate_per_second": {"r²SCAN": -4.5, "HSE06": -5.0, "DD-PBE0": -5.3, "HISS": -7.5, "HSE06, relaxed": -5.3}, "range_in_decades": 2.9}, "250 °C": {"prefactor_THz": 20.0, "log10_of_the_rate_per_second": {"r²SCAN": 0.5, "HSE06": 0.2, "DD-PBE0": 0.0, "HISS": -1.4, "HSE06, relaxed": 0.0}, "range_in_decades": 2.0}, "400 °C": {"prefactor_THz": 19.0, "log10_of_the_rate_per_second": {"r²SCAN": 3.3, "HSE06": 3.1, "DD-PBE0": 3.0, "HISS": 1.9, "HSE06, relaxed": 2.9}, "range_in_decades": 1.5}}, "notes": ["Its rates count the other saddle given too, while the barrier and the prefactor beside them are those of r²SCAN's highest alone. A height over it is from single points at both saddles, as the search left them, with spin tested only at a narrow gap. Relaxed HSE06 takes HSE06's."]}]}, {"charge": "0", "start": {"vacant_O_site_in_the_perfect_film": {"its_metals_(and_how_many_O_each_has)": "Zn at 2.03 Å (4 O), Zn at 2.08 Å (4 O), In at 2.11 Å (5 O), In at 2.25 Å (6 O)", "Bader_charge_e": -1.28, "electron's_potential_energy_over_the_mean_at_O_eV": 0.07}, "trapped_electrons": {"of_the_highest_filled_level": "In with 3 O has 31% (and gains 0.87 e), In with 5 O has 7% (and gains 0.21 e)", "closest_of_those_metals": "In–In at 2.81 Å, against 3.03 in the perfect film"}}, "search": "13 relaxations at neighbouring places, 18 NEBs and 18 saddles", "ionising": "It can give electrons to the conduction band. In r²SCAN the lowest such way found has its top 0.24 eV over the start. That is only an upper bound, and has no rate, since the band lies well over its true edge at this k-point. That way is lower than any hop that was found at this charge, so in r²SCAN it would probably ionise first.", "hops": [{"hop": "the vacancy moves", "saddles_on_the_way": 1, "film's_change": {"furthest_move": "O by 3.45 Å", "move_over_0.5_Å": "6 O and 3 Zn", "bonds_broken": "1 In–O, 3 Ga–O and 3 Zn–O", "bonds_made": "3 In–O and 3 Zn–O"}, "saddle": {"its_unstable_mode_moves_most": "O", "moving_O's_metals": "Zn at 2.09 Å (4 O), In at 2.15 Å (4 O)", "atoms_within_3.5_Å_of_the_moving_O_xyz": "O 0.00 0.00 0.00; Zn 0.41 -0.31 2.03; In 1.66 1.11 -0.80; Ga -1.43 1.33 -1.58; Ga -1.08 -1.38 -1.81; Zn -1.86 -1.51 0.94; Ga -1.71 1.71 1.61; O 0.23 2.27 -1.83; O -0.23 -2.25 1.88; O -1.65 2.48 -0.02; O 2.22 -0.61 -1.91; O -2.81 0.22 1.37; O -0.53 1.18 2.90; O -2.54 -2.04 -0.82; O -0.16 -3.00 -1.51", "imaginary_wavenumber_cm⁻¹": 286}, "end": {"trapped_electrons": {"of_the_highest_filled_level": "Ga with 3 O has 21% (and gains 0.70 e), Ga with 4 O has 16% (and gains 0.50 e)", "closest_of_those_metals": "Ga–Ga at 2.44 Å, against 3.00 in the perfect film"}, "metals_about_the_emptied_site": "InGa2"}, "end_over_the_start_eV": {"r²SCAN": 0.32, "HSE06": 0.34, "DD-PBE0": 0.32, "HISS": 0.25, "HSE06, relaxed": 0.35}, "barrier_eV": {"r²SCAN": 2.44, "HSE06": 2.81, "DD-PBE0": 2.92, "HISS": 3.39, "HSE06, relaxed": 2.78}, "barrier's_range_across_methods": {"eV": 0.95, "percent_of_their_mean": 33}, "zero-point_change_eV": -0.13, "rates": {"100 °C": {"prefactor_THz": 14000.0, "log10_of_the_rate_per_second": {"DD-PBE0": -23.3}}, "250 °C": {"prefactor_THz": 9200.0, "log10_of_the_rate_per_second": {"DD-PBE0": -12.2}}, "400 °C": {"prefactor_THz": 7600.0, "log10_of_the_rate_per_second": {"DD-PBE0": -6.0}}}, "notes": ["At the saddle, in r²SCAN, HSE06, HISS and relaxed HSE06, the highest filled level lies over the conduction edge or within 0.3 eV of it, so in a larger cell the band may take its electrons.", "At the saddle, in HISS, two electrons are unpaired, though the structure was found without spin.", "Its prefactor is unusually large, as the modes are much softer at the saddle. The harmonic rate may be too high."]}], "notes": ["At the start, in r²SCAN, the highest filled level lies over the conduction edge or within 0.3 eV of it, so in a larger cell the band may take its electrons."]}], "note_on_the_runs": "A run of rough relaxations has up to four, with the time of all and the steps of the longest.", "run_times": ["rough r²SCAN relaxations of a search, in our DFT code, 7 runs (160 atoms): 44 to 457 s each on 8 vCPUs (AMD EPYC, Intel Xeon).", "rough r²SCAN bands, with their saddles and descents, in our DFT code, 69 runs (160 atoms): 99 to 1,915 s each on 8 vCPUs (AMD EPYC, Intel Xeon).", "r²SCAN saddle search and single point, in our DFT code, 5 runs (160 atoms): 281 to 463 s each on 8 vCPUs (AMD EPYC).", "single points in HSE06, DD-PBE0, HISS, with the search for lower states, in our DFT code, 8 runs (160 atoms): 38 to 209 s each on one H200.", "HSE06 saddle search and single point, in our DFT code, 4 runs (160 atoms): 32 to 43 s each on one H200.", "r²SCAN relaxation and single point, in our DFT code, 4 runs (160 atoms): 223 to 315 s each on 8 vCPUs (AMD EPYC).", "HSE06 relaxation and single point, in our DFT code, 4 runs (160 atoms): 20 to 27 s each on one H200.", "the whole cell's rough r²SCAN force constants, by finite differences, in our DFT code, 6 runs (160 atoms): 164 to 191 s each on one H200.", "the whole cell's rough r²SCAN force constants, by finite differences, in our DFT code (160 atoms): 172 s on one H100.", "single points in r²SCAN, HSE06, DD-PBE0, HISS, with the search for lower states, in our DFT code, 2 runs (160 atoms): 43 to 51 s each on one H100."]}